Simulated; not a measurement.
{"series": "Adsorption of the hydrides of C, N, O and F on amorphous Al₂O₃ with 7.2 OH per nm², beyond DFT", "what_changes": "the element", "about": "These values are gathered from the members' own records, and the series may have further members that aren't given here. A pair of members is compared in the methods that have both. The methods disagree on it if two put it in opposite orders, each by more than any stated margin, and it's otherwise too close to tell if one is within that margin. Signs are counted likewise. A percentage is null where the mean size is within the margin. Agreement between methods doesn't show that they're right.", "quantities": [{"quantity": "adsorption energy, in eV", "methods_and_checks": ["Plane-wave PAW DFT, with one adsorbate in a periodic slab's cell. A learned potential proposed the poses, r²SCAN+rVV10 relaxed the best, and the other functionals took its lowest structure, which they relaxed again on metals and left as it was elsewhere, so another form may be lower in them. Each value is for the lowest structure found in which the adsorbate stays whole, counted from the clean slab and the free adsorbate, and is negative for binding. A member that reacted in every start, or in effect in its lowest structure, is missing. Reactions weren't searched for and no barrier was calculated, so a member with no remark on a lower product may be only metastable too. Members can also differ in their cell, as each one's coverage shows, and unlike surfaces in their slab's thickness and in how fully they're ended. The methods beyond DFT are single points on r²SCAN+rVV10's structures. The RPA takes the whole slab and PBEsol's orbitals, and rSE adds renormalised single excitations. A CCSD(T)-corrected value is RPA+rSE's on the slab, or failing that r²SCAN+rVV10's, plus CCSD(T)'s difference from it on a capped cluster."], "members": [{"member": "CH4", "note": "0.9 per nm²; no bond to the surface; counted from a metastable form of the clean slab; in r²SCAN+rVV10 its class is unchecked against measurements; in RPA+rSE its class is unchecked against measurements", "RPA+rSE": -0.19, "RPA": -0.12, "r²SCAN+rVV10": -0.22, "rev-vdW-DF2": -0.19, "RPBE-D3": -0.25, "HSE06-D3": -0.24, "ωB97M-V": -0.23}, {"member": "NH3", "note": "0.9 per nm²; N bonded to the surface's Al at 2.04 Å; counted from a metastable form of the clean slab; in r²SCAN+rVV10 its class is unchecked against measurements; in RPA+rSE its class is unchecked against measurements", "RPA+rSE": -1.21, "RPA": -1.11, "r²SCAN+rVV10": -1.23, "rev-vdW-DF2": -1.14, "RPBE-D3": -1.1, "HSE06-D3": -1.18, "ωB97M-V": -1.22}, {"member": "H2O", "note": "0.9 per nm²; O bonded to the surface's Al at 2.18 Å, hydrogen-bonded, reaching below the outermost atoms; counted from a metastable form of the clean slab; in r²SCAN+rVV10 its class is unchecked against measurements; in RPA+rSE its class is unchecked against measurements", "RPA+rSE": -0.92, "RPA": -0.69, "r²SCAN+rVV10": -0.96, "rev-vdW-DF2": -0.81, "RPBE-D3": -0.72, "HSE06-D3": -0.82, "ωB97M-V": -0.94}, {"member": "HF", "note": "0.9 per nm²; hydrogen-bonded; counted from a metastable form of the clean slab; the search also met a lower product of a reaction, at -1.10 eV in r²SCAN+rVV10; in r²SCAN+rVV10 its class is unchecked against measurements; in RPA+rSE its class is unchecked against measurements", "RPA+rSE": -0.86, "RPA": -0.7, "r²SCAN+rVV10": -0.94, "rev-vdW-DF2": -0.89, "RPBE-D3": -0.82, "HSE06-D3": -0.86, "ωB97M-V": -0.8}], "agreement": {"margin": 0.05, "all methods": {"on_each_member's_sign": {"agree": 4, "disagree": 0}, "on_each_pair's_order": {"agree": 5, "disagree": 1}}, "RPA against RPA+rSE": {"on_each_member's_sign": {"agree": 4, "disagree": 0}, "on_each_pair's_order": {"agree": 5, "disagree": 0, "too_close_to_tell": 1}, "mean_difference": 0.14, "mean_absolute_difference_as_percent_of_the_mean_size": 17.6, "mean_absolute_difference_in_changes_between_members_as_percent_of_their_mean_size": 17.3}, "r²SCAN+rVV10 against RPA+rSE": {"on_each_member's_sign": {"agree": 4, "disagree": 0}, "on_each_pair's_order": {"agree": 5, "disagree": 0, "too_close_to_tell": 1}, "mean_difference": -0.0425, "mean_absolute_difference_as_percent_of_the_mean_size": 5.3, "mean_absolute_difference_in_changes_between_members_as_percent_of_their_mean_size": 6.1}, "rev-vdW-DF2 against RPA+rSE": {"on_each_member's_sign": {"agree": 4, "disagree": 0}, "on_each_pair's_order": {"agree": 5, "disagree": 1}, "mean_difference": 0.0375, "mean_absolute_difference_as_percent_of_the_mean_size": 6.6, "mean_absolute_difference_in_changes_between_members_as_percent_of_their_mean_size": 15.7}, "RPBE-D3 against RPA+rSE": {"on_each_member's_sign": {"agree": 4, "disagree": 0}, "on_each_pair's_order": {"agree": 5, "disagree": 1}, "mean_difference": 0.0725, "mean_absolute_difference_as_percent_of_the_mean_size": 12.9, "mean_absolute_difference_in_changes_between_members_as_percent_of_their_mean_size": 27.2}, "HSE06-D3 against RPA+rSE": {"on_each_member's_sign": {"agree": 4, "disagree": 0}, "on_each_pair's_order": {"agree": 5, "disagree": 0, "too_close_to_tell": 1}, "mean_difference": 0.02, "mean_absolute_difference_as_percent_of_the_mean_size": 5.7, "mean_absolute_difference_in_changes_between_members_as_percent_of_their_mean_size": 15.4}, "ωB97M-V against RPA+rSE": {"on_each_member's_sign": {"agree": 4, "disagree": 0}, "on_each_pair's_order": {"agree": 6, "disagree": 0}, "mean_difference": -0.0025, "mean_absolute_difference_as_percent_of_the_mean_size": 4.1, "mean_absolute_difference_in_changes_between_members_as_percent_of_their_mean_size": 9.9}}}]}